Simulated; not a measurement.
{"series": "Selective deposition: MoO₂Cl₂ [dichlorodioxomolybdenum] on a layer of each inhibitor on bare Rh(111)", "what_changes": "the inhibitor", "about": "These values are gathered from the members' own records, and the series may have further members that aren't given here. A pair of members is compared in the methods that have both. The methods disagree on it if two put it in opposite orders, each by more than any stated margin, and it's otherwise too close to tell if one is within that margin. Signs are counted likewise. A percentage is null where the mean size is within the margin. Agreement between methods doesn't show that they're right.", "quantities": [{"quantity": "the whole precursor's adsorption energy on the full layer, in eV", "methods_and_checks": ["Plane-wave PAW DFT on slabs in the DFT code. Learned potentials proposed the structures, r²SCAN+rVV10 converged them, and any other method is a single point on those. Energies have no zero-point terms. Each member has the fastest of its searched reactions, by transition-state theory at 250 °C and 10 Pa, so the sort can change along the series. A product can fall back until its by-product leaves, or until a further step uses it up, which is assumed to take a second. An H atom that splits off an arriving molecule on a metal is assumed not to return. The layer is one packing in a small periodic cell, on an ideal slab, and a missing molecule repeats in every cell. A real layer has a range of gaps, and boundaries and dirt, and can spread aside to make room. A co-reactant can also change it, as by hydrolysing a silane's remaining ligands. So these numbers don't say whether a real film grows. No barrier in a layer has been checked against a measurement. Forty cases on layers were searched again, from another seed and with twice the effort. In r²SCAN+rVV10, 76 bound states moved by 0.06 eV on average (5% of the binding), and three were lower by 0.2 to 0.9 eV. 126 reactions' tops moved by 0.15 eV (13% of their mean distance from the gas's level): 12 were lower by 0.2 to 1.3 eV, and 14 higher by 0.2 to 1.0. So the fastest rate at 250 °C moved over a hundredfold on 17 of 75 faces. Both searches share their potentials and their rules for sites, and can miss the same path. These are calculated steps on ideal slabs, and no forecast of whether or where a film grows, even where the methods agree. A rule that we built on such steps called 22 of 50 published cases of selective deposition rightly (44%), where always saying “no selectivity” gets 25."], "members": [{"member": "BuSH [butanethiol]", "r²SCAN+rVV10": -0.54, "rev-vdW-DF2": -0.42, "optB88-vdW": -0.58}, {"member": "SiMe₃(NMe₂) [(dimethylamino)trimethylsilane]", "r²SCAN+rVV10": -2.12, "rev-vdW-DF2": -1.66, "optB88-vdW": -1.72}, {"member": "aniline", "r²SCAN+rVV10": -1.09, "rev-vdW-DF2": -0.87, "optB88-vdW": -1.07}], "agreement": {"margin": 0.1, "all methods": {"on_each_member's_sign": {"agree": 3, "disagree": 0}, "on_each_pair's_order": {"agree": 3, "disagree": 0}}, "rev-vdW-DF2 against r²SCAN+rVV10": {"on_each_member's_sign": {"agree": 3, "disagree": 0}, "on_each_pair's_order": {"agree": 3, "disagree": 0}, "mean_difference": 0.267, "mean_absolute_difference_as_percent_of_the_mean_size": 21.3, "mean_absolute_difference_in_changes_between_members_as_percent_of_their_mean_size": 21.5}, "optB88-vdW against r²SCAN+rVV10": {"on_each_member's_sign": {"agree": 3, "disagree": 0}, "on_each_pair's_order": {"agree": 3, "disagree": 0}, "mean_difference": 0.127, "mean_absolute_difference_as_percent_of_the_mean_size": 12.3, "mean_absolute_difference_in_changes_between_members_as_percent_of_their_mean_size": 27.8}}}, {"quantity": "the energy of the fastest reaction's top on the full layer, from the reactants, in eV"}, {"quantity": "the whole precursor's adsorption energy on the layer with one molecule missing, in eV", "methods_and_checks": ["Plane-wave PAW DFT on slabs in the DFT code. Learned potentials proposed the structures, r²SCAN+rVV10 converged them, and any other method is a single point on those. Energies have no zero-point terms. Each member has the fastest of its searched reactions, by transition-state theory at 250 °C and 10 Pa, so the sort can change along the series. A product can fall back until its by-product leaves, or until a further step uses it up, which is assumed to take a second. An H atom that splits off an arriving molecule on a metal is assumed not to return. The layer is one packing in a small periodic cell, on an ideal slab, and a missing molecule repeats in every cell. A real layer has a range of gaps, and boundaries and dirt, and can spread aside to make room. A co-reactant can also change it, as by hydrolysing a silane's remaining ligands. So these numbers don't say whether a real film grows. No barrier in a layer has been checked against a measurement. Forty cases on layers were searched again, from another seed and with twice the effort. In r²SCAN+rVV10, 76 bound states moved by 0.06 eV on average (5% of the binding), and three were lower by 0.2 to 0.9 eV. 126 reactions' tops moved by 0.15 eV (13% of their mean distance from the gas's level): 12 were lower by 0.2 to 1.3 eV, and 14 higher by 0.2 to 1.0. So the fastest rate at 250 °C moved over a hundredfold on 17 of 75 faces. Both searches share their potentials and their rules for sites, and can miss the same path. These are calculated steps on ideal slabs, and no forecast of whether or where a film grows, even where the methods agree. A rule that we built on such steps called 22 of 50 published cases of selective deposition rightly (44%), where always saying “no selectivity” gets 25."], "members": [{"member": "BuSH [butanethiol]", "r²SCAN+rVV10": -0.7, "rev-vdW-DF2": -0.62, "optB88-vdW": -0.81}, {"member": "SiMe₃(NMe₂) [(dimethylamino)trimethylsilane]", "r²SCAN+rVV10": -2.78, "rev-vdW-DF2": -2.31, "optB88-vdW": -2.35}, {"member": "aniline", "r²SCAN+rVV10": -2.77, "rev-vdW-DF2": -2.31, "optB88-vdW": -2.33}], "agreement": {"margin": 0.1, "all methods": {"on_each_member's_sign": {"agree": 3, "disagree": 0}, "on_each_pair's_order": {"agree": 2, "disagree": 0, "too_close_to_tell": 1}}, "rev-vdW-DF2 against r²SCAN+rVV10": {"on_each_member's_sign": {"agree": 3, "disagree": 0}, "on_each_pair's_order": {"agree": 2, "disagree": 0, "too_close_to_tell": 1}, "mean_difference": 0.337, "mean_absolute_difference_as_percent_of_the_mean_size": 16.2, "mean_absolute_difference_in_changes_between_members_as_percent_of_their_mean_size": 18.7}, "optB88-vdW against r²SCAN+rVV10": {"on_each_member's_sign": {"agree": 3, "disagree": 0}, "on_each_pair's_order": {"agree": 2, "disagree": 0, "too_close_to_tell": 1}, "mean_difference": 0.253, "mean_absolute_difference_as_percent_of_the_mean_size": 15.7, "mean_absolute_difference_in_changes_between_members_as_percent_of_their_mean_size": 26.4}}}, {"quantity": "the energy of the fastest reaction's top on the layer with one molecule missing, from the reactants, in eV"}]}